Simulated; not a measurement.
{"material": "P6₃/mmc Ti₃Al(10-10) on P6₃mc MgTe(10-10)", "family": "metals on semiconductors and insulators", "design": {"substrate": "MgTe", "film": "Ti3Al", "fit": 1}, "method": "One abrupt interface between two stoichiometric slabs in vacuum, at 0 K, with the film strained to the substrate. Indices are on the axes of each space group's standard setting. Each crystal was relaxed beforehand in r²SCAN+rVV10 in VASP. The learned potential PET-MAD ranked its faces and endings, and with D3 chose the arrangement, and but for magnetic metals and some other magnets set the film's thinning and inner displacements and each slab's far face, which DFT holds as they are. r²SCAN+rVV10 in our DFT code (PAW, 480 eV, dipole correction) relaxed up to 6 Å on each side of the interface, and the same atoms of each slab alone, for up to three pairs of endings. The values are those of the pair with the highest work of separation less the cost of its two cuts, which is the potential's less what the bare slabs gain in DFT. Band edges are those of the unstrained bulk crystals in HSE06, plus any spin–orbit shift from r²SCAN in VASP, lined up by the atoms' potentials in each slab's middle, and followed to the interface along any field there.", "check_against_measurements": {"summary": "The barriers were compared with published measurements on 249 pairs, whatever face was measured and with a pair's two barriers related by its measured gap, and were 0.45 eV off for electrons and 0.53 for holes (root mean square), with the largest misses on wide gaps. Their differences between two substrates under one metal beat predicting none, though for electrons only narrowly without the gaps of over 5 eV, but those between two metals on one substrate didn't: they were 0.44 eV off against 0.38, though 70% of those measured at 0.2 eV or more had the right sign. The works were compared with those of 62 pairs, mostly from liquid drops on ceramics or glass and then raised by 28% (the median by which the solid metals' calculated surface energies exceed their liquids' measured surface tensions), and were 0.76 J/m² too high on average, most of all on nitrides, SiC and diamond, and their differences were worse than predicting none (1.04 against 0.54 J/m²). The dipole is unchecked. Where two metals' barriers were calculated to differ by 0.65 eV or more, the measured difference was typically a third of that, so a ranking of metals is the calculation's, and may not hold in real contacts. The 25 electron barriers that were calculated at 0.6 eV or less, with 1.5 eV or more for holes, were 0.5 eV too low on average. About a fifth of the library was added after this comparison: most of its magnets, ordered alloys and semimetals, every crystal of over 24 atoms, and those with Pr, Nd or a noble gas. Eleven electron barriers with those metals, seven of them Cr's, were then 0.77 eV off, or 0.43 without Cr on BN, which was 2.2 eV too low. Three more were stopped unfinished.", "properties": {"electron barrier": {"bar": "missed, with an error in a change of substrate of 0.63 eV, against a bar of 0.40 and 1.31 for predicting no change", "least_change_taken_as_resolved": "0.65 eV"}, "hole barrier": {"bar": "missed, with an error in a change of substrate of 0.80 eV, against a bar of 0.40 and 1.71 for predicting no change", "least_change_taken_as_resolved": "0.8 eV"}}, "failed": {"a barrier's change between two metals on one substrate": "an error of 0.44 eV, against a bar of 0.40 and 0.38 for predicting no change", "work of separation": "an error in a change of 1.04 J/m², against a bar of 0.45 and 0.54 for predicting no change"}}, "known_limit": "Against measurements of liquid metals on crystals with a gap, this method's works of separation did worse than predicting no change. They are those of ideal, clean faces, and can be many times the measured ones, above all on diamond, SiC and nitrides.", "warnings": ["Nothing tests how far the two crystals would react in time, or whether this interface could be grown. Other faces, endings or oxygen contents can give very different values."], "caution": "Some of these results are doubtful; see the notes after them.", "substrate": {"formula": "MgTe", "space_group": "P6_3mc", "lattice_lengths_A": [4.554, 4.554, 7.436], "face": "(10-10)", "cells_in_the_ending": 1, "outer_planes_before_relaxing": "MgTe, MgTe at 1.3 Å", "on_the_relaxed_bare_face": "each element's outermost atom lies at a depth of 0.0 Å for Te and 0.9 Å for Mg", "hse06_gap_eV": 3.11, "r2scan_rvv10_gap_without_spin_orbit_coupling_eV": 3.15, "spin_orbit_coupling_included": true, "bare_ionisation_energy_eV": 6.28, "bare_electron_affinity_eV": 3.16}, "film": {"formula": "Ti3Al", "space_group": "P6_3/mmc", "lattice_lengths_A": [5.74, 5.74, 4.624], "face": "(10-10)", "cells_in_the_ending": 1, "outer_planes_before_relaxing": "Ti₂, TiAl at 0.8 Å, TiAl at 2.5 Å", "on_the_relaxed_bare_face": "each element's outermost atom lies at a depth of 0.0 Å for Ti and 0.6 Å for Al", "note": "The lattice lengths are the unstrained crystal's, and the bare levels the strained film's.", "bare_work_function_eV": 3.57}, "fit": "5 cells of Ti₃Al(10-10) on 4 of MgTe(10-10), with [1-213] along [0001], in 135.5 Å² and 200 atoms; the film is strained by +1.7% and +0.4% in the plane and −0.5% along its normal", "values": {"electron_barrier_eV": 1.41, "hole_barrier_eV": 1.7, "work_of_separation_J_per_m2": 1.46, "shortest_distance_across_A": 2.61, "interface_dipole_eV": -1.01}, "standard_errors": {}, "definitions": {"electron_barrier_eV": "The substrate's conduction edge less the Fermi level.", "hole_barrier_eV": "The Fermi level less the substrate's valence edge.", "work_of_separation_J_per_m2": "The energy to part the interface into two relaxed slabs, with the film still strained.", "shortest_distance_across_A": "The shortest distance between an atom of the substrate and one of the film.", "interface_dipole_eV": "How far joining raises the film's levels against the substrate's, from where a common vacuum level puts them."}, "search": ["the learned potential PET-MAD, with D3's dispersion, relaxed 32 placings of 2 pairs of endings, and has a work of separation of 1.53 J/m² for this one", "MgTe ends, before relaxing and in one cell of its face, in MgTe, MgTe at 1.3 Å", "Ti₃Al ends, before relaxing and in one cell of its face, in Ti₂, TiAl at 0.8 Å, TiAl at 2.5 Å"], "other_endings": ["in the same DFT with Ti₃Al ending in TiAl, Ti₂ at 0.8 Å, Ti₂ at 2.5 Å, which ranks 0.21 J/m² behind: electron barrier 1.26 eV, hole barrier 1.86 eV, dipole −0.15 eV and work of separation 1.17 J/m², with a bare work function of 4.27 eV for Ti₃Al and Al–Mg nearest across (its joined cell's furthest atom, of Mg, moved 1.26 Å; less sure, for a rearranged joined cell)"], "bonding": "shortest distance across 2.61 Å (Al–Mg, the film's atom first); contacts within 1.17 times their covalent radii and 0.7 Å of both atoms' shortest: Al–Mg 1.5 per nm² at 2.61–2.77 Å, Ti–Mg 11.8 per nm² at 2.71–3.38 Å, Ti–Te 10.3 per nm² at 2.79–3.40 Å", "structure": {"cell_A": [[0.0, 7.436, 0.0], [-18.217, 0.0, 0.0], [0.0, 0.0, 46.08]], "symbols": "Mg Te Mg Te Mg Te Mg Te Mg Te Mg Te Mg Te Mg Te Mg Te Mg Te Mg Te Mg Te Mg Te Mg Te Mg Te Mg Te Mg Te Mg Te Mg Te Mg Te Mg Te Mg Te Mg Te Mg Te Mg Te Mg Te Mg Te Mg Te Mg Te Mg Te Mg Te Mg Te Mg Te Mg Te Mg Te Mg Te Mg Te Mg Te Mg Te Mg Te Ti Ti Al Ti Ti Al Ti Ti Ti Ti Al Ti Ti Al Ti Ti Ti Ti Al Ti Ti Al Ti Ti Ti Ti Al Ti Ti Al Ti Ti Ti Ti Al Ti Ti Al Ti Ti Ti Ti Al Ti Ti Al Ti Ti Ti Ti Al Ti Ti Al Ti Ti Ti Ti Al Ti Ti Al Ti Ti Ti Ti Al Ti Ti Al Ti Ti Ti Ti Al Ti Ti Al Ti Ti Ti Ti Al Ti Ti Al Ti Ti Ti Ti Al Ti Ti Al Ti Ti Ti Ti Al Ti Ti Al Ti Ti Ti Ti Al Ti Ti Al Ti Ti Ti Ti Al Ti Ti Al Ti Ti", "substrate_atoms": 80, "positions_from_the_learned_potential_A": [[-9.11, 6.94, 7.77], [-9.11, 4.42, 6.91], [-11.39, 3.75, 8.33], [-11.38, 0.88, 8.47], [-11.39, 7.42, 11.13], [-11.39, 4.64, 11.04], [-13.66, 3.74, 12.38], [-13.66, 0.95, 12.38], [-9.11, 0.02, 15.01], [-9.11, 4.66, 15.01], [-11.39, 3.74, 16.32], [-11.39, 0.95, 16.32], [-11.39, 0.02, 18.95], [-11.39, 4.66, 18.95], [-13.64, 3.69, 20.31], [-13.62, 0.9, 20.25], [-9.42, 0.25, 22.63], [-9.25, 5.01, 22.48], [-9.6, 3.18, 24.43], [-11.5, 0.95, 24.33], [-4.55, 6.94, 7.77], [-4.56, 4.42, 6.91], [-6.83, 3.75, 8.33], [-6.83, 0.88, 8.47], [-6.83, 7.42, 11.13], [-6.83, 4.64, 11.04], [-9.11, 3.74, 12.38], [-9.11, 0.95, 12.38], [-4.55, 0.02, 15.01], [-4.55, 4.66, 15.01], [-6.83, 3.74, 16.32], [-6.83, 0.95, 16.32], [-6.83, 0.02, 18.95], [-6.83, 4.66, 18.95], [-9.11, 3.75, 20.07], [-9.13, 1.04, 20.08], [-4.84, 0.26, 22.8], [-4.79, 4.96, 23.11], [-7.36, 5.66, 24.42], [-7.22, 1.47, 23.79], [-18.22, 6.94, 7.77], [-0.0, 4.42, 6.91], [-2.28, 3.75, 8.33], [-2.27, 0.88, 8.47], [-2.28, 7.42, 11.13], [-2.28, 4.64, 11.04], [-4.55, 3.74, 12.38], [-4.55, 0.95, 12.38], [-0.0, 0.02, 15.01], [-0.0, 4.66, 15.01], [-2.28, 3.74, 16.32], [-2.28, 0.95, 16.32], [-2.28, 0.02, 18.95], [-2.28, 4.66, 18.95], [-4.56, 3.85, 20.35], [-4.59, 1.06, 20.2], [-0.13, 7.07, 24.29], [-18.03, 4.5, 23.11], [-2.35, 4.21, 24.32], [-2.56, 1.34, 23.88], [-13.66, 6.94, 7.77], [-13.66, 4.42, 6.91], [-15.94, 3.75, 8.33], [-15.94, 0.88, 8.47], [-15.94, 7.42, 11.13], [-15.94, 4.64, 11.04], [-18.22, 3.74, 12.38], [-18.22, 0.95, 12.38], [-13.66, 0.02, 15.01], [-13.66, 4.66, 15.01], [-15.94, 3.74, 16.32], [-15.94, 0.95, 16.32], [-15.94, 0.02, 18.95], [-15.94, 4.66, 18.95], [-18.2, 3.55, 20.27], [-0.01, 0.8, 20.42], [-13.48, 7.04, 22.69], [-13.13, 4.37, 23.0], [-15.45, 3.59, 24.35], [-15.7, 0.68, 23.83], [-8.69, 4.21, 39.17], [-6.78, 6.56, 39.17], [-5.91, 3.9, 38.54], [-7.73, 1.66, 38.42], [-7.73, 5.38, 36.89], [-5.91, 0.18, 36.8], [-6.84, 2.76, 36.05], [-4.98, 5.03, 36.05], [-6.81, 6.52, 34.35], [-8.67, 4.24, 34.35], [-7.73, 1.66, 33.55], [-5.91, 3.89, 33.53], [-5.91, 0.17, 31.93], [-7.74, 5.38, 31.9], [-5.02, 4.98, 31.1], [-6.8, 2.8, 31.1], [-8.62, 4.27, 29.44], [-6.83, 6.47, 29.42], [-5.89, 3.88, 28.6], [-7.73, 1.61, 28.51], [-7.75, 5.38, 27.09], [-5.88, 0.1, 26.88], [-6.85, 2.82, 26.25], [-5.0, 4.95, 26.15], [-12.33, 7.19, 39.17], [-10.42, 2.09, 39.17], [-9.55, 6.87, 38.54], [-11.37, 4.64, 38.42], [-11.37, 0.92, 36.89], [-9.56, 3.15, 36.8], [-10.48, 5.73, 36.05], [-8.63, 0.57, 36.05], [-10.45, 2.06, 34.35], [-12.31, 7.21, 34.35], [-11.38, 4.63, 33.55], [-9.56, 6.87, 33.53], [-9.56, 3.15, 31.93], [-11.38, 0.92, 31.9], [-8.66, 0.52, 31.1], [-10.45, 5.78, 31.1], [-12.29, 7.27, 29.43], [-10.49, 2.0, 29.45], [-9.59, 6.84, 28.6], [-11.41, 4.66, 28.45], [-11.38, 0.92, 27.11], [-9.58, 3.17, 27.07], [-10.44, 5.8, 26.04], [-8.68, 0.5, 26.19], [-1.4, 5.7, 39.17], [-17.71, 0.61, 39.17], [-16.84, 5.38, 38.54], [-0.44, 3.15, 38.42], [-0.44, 6.87, 36.89], [-16.84, 1.67, 36.8], [-17.77, 4.25, 36.05], [-15.91, 6.52, 36.05], [-17.74, 0.57, 34.35], [-1.38, 5.72, 34.35], [-0.45, 3.15, 33.55], [-16.84, 5.38, 33.53], [-16.84, 1.66, 31.93], [-0.45, 6.87, 31.9], [-15.95, 6.47, 31.1], [-17.73, 4.29, 31.1], [-1.34, 5.76, 29.45], [-17.76, 0.55, 29.44], [-16.84, 5.39, 28.62], [-0.41, 3.17, 28.56], [-0.42, 6.89, 27.16], [-16.85, 1.73, 26.93], [-17.81, 4.41, 26.12], [-15.96, 6.49, 26.2], [-15.98, 2.72, 39.17], [-14.06, 5.07, 39.17], [-13.2, 2.41, 38.54], [-15.02, 0.18, 38.42], [-15.02, 3.9, 36.89], [-13.2, 6.13, 36.8], [-14.12, 1.27, 36.05], [-12.27, 3.54, 36.05], [-14.1, 5.03, 34.35], [-15.95, 2.75, 34.35], [-15.02, 0.17, 33.55], [-13.2, 2.41, 33.53], [-13.2, 6.12, 31.93], [-15.02, 3.89, 31.9], [-12.31, 3.49, 31.1], [-14.09, 1.32, 31.1], [-15.89, 2.81, 29.45], [-14.12, 5.01, 29.44], [-13.18, 2.43, 28.58], [-15.03, 0.21, 28.48], [-15.02, 3.9, 27.12], [-13.22, 6.12, 26.95], [-14.09, 1.34, 26.16], [-12.43, 3.55, 25.96], [-5.05, 1.24, 39.17], [-3.13, 3.58, 39.17], [-2.27, 0.92, 38.54], [-4.09, 6.13, 38.42], [-4.09, 2.41, 36.89], [-2.27, 4.64, 36.8], [-3.19, 7.22, 36.05], [-1.34, 2.06, 36.05], [-3.16, 3.54, 34.35], [-5.02, 1.26, 34.35], [-4.09, 6.12, 33.55], [-2.27, 0.92, 33.53], [-2.27, 4.64, 31.93], [-4.09, 2.4, 31.9], [-1.38, 2.01, 31.1], [-3.16, 7.26, 31.1], [-4.98, 1.3, 29.39], [-3.21, 3.47, 29.4], [-2.29, 0.91, 28.63], [-4.08, 6.11, 28.54], [-4.08, 2.35, 26.95], [-2.26, 4.61, 27.02], [-3.04, 7.18, 26.19], [-1.33, 1.97, 26.28]], "relaxed_positions_A": [[-9.11, 6.94, 7.77], [-9.11, 4.42, 6.91], [-11.39, 3.75, 8.33], [-11.38, 0.88, 8.47], [-11.39, 7.42, 11.13], [-11.39, 4.64, 11.04], [-13.66, 3.74, 12.38], [-13.66, 0.95, 12.38], [-9.11, 0.02, 15.01], [-9.11, 4.66, 15.01], [-11.39, 3.74, 16.32], [-11.39, 0.95, 16.32], [-11.39, 0.02, 18.95], [-11.39, 4.66, 18.95], [-13.64, 3.68, 20.33], [-13.62, 0.88, 20.25], [-9.41, 0.24, 22.66], [-9.23, 5.0, 22.48], [-9.57, 3.21, 24.48], [-11.48, 0.94, 24.35], [-4.55, 6.94, 7.77], [-4.56, 4.42, 6.91], [-6.83, 3.75, 8.33], [-6.83, 0.88, 8.47], [-6.83, 7.42, 11.13], [-6.83, 4.64, 11.04], [-9.11, 3.74, 12.38], [-9.11, 0.95, 12.38], [-4.55, 0.02, 15.01], [-4.55, 4.66, 15.01], [-6.83, 3.74, 16.32], [-6.83, 0.95, 16.32], [-6.83, 0.02, 18.95], [-6.83, 4.66, 18.95], [-9.11, 3.74, 20.07], [-9.13, 1.02, 20.08], [-4.81, 0.29, 22.86], [-4.8, 4.94, 23.16], [-7.41, 5.74, 24.45], [-7.21, 1.5, 23.77], [-18.22, 6.94, 7.77], [-0.0, 4.42, 6.91], [-2.28, 3.75, 8.33], [-2.27, 0.88, 8.47], [-2.28, 7.42, 11.13], [-2.28, 4.64, 11.04], [-4.55, 3.74, 12.38], [-4.55, 0.95, 12.38], [0.0, 0.02, 15.01], [0.0, 4.66, 15.01], [-2.28, 3.74, 16.32], [-2.28, 0.95, 16.32], [-2.28, 0.02, 18.95], [-2.28, 4.66, 18.95], [-4.56, 3.84, 20.34], [-4.59, 1.04, 20.22], [-0.07, 7.09, 24.29], [-18.02, 4.46, 23.17], [-2.38, 4.12, 24.33], [-2.38, 1.24, 23.76], [-13.66, 6.94, 7.77], [-13.66, 4.42, 6.91], [-15.94, 3.75, 8.33], [-15.94, 0.88, 8.47], [-15.94, 7.42, 11.13], [-15.94, 4.64, 11.04], [-18.22, 3.74, 12.38], [-18.22, 0.95, 12.38], [-13.66, 0.02, 15.01], [-13.66, 4.66, 15.01], [-15.94, 3.74, 16.32], [-15.94, 0.95, 16.32], [-15.94, 0.02, 18.95], [-15.94, 4.66, 18.95], [-18.2, 3.56, 20.26], [0.0, 0.81, 20.38], [-13.4, 6.99, 22.67], [-13.12, 4.3, 23.04], [-15.46, 3.5, 24.37], [-15.62, 0.59, 23.85], [-8.71, 4.22, 39.21], [-6.8, 6.56, 39.21], [-5.93, 3.9, 38.57], [-7.75, 1.67, 38.46], [-7.75, 5.39, 36.93], [-5.93, 0.19, 36.84], [-6.86, 2.77, 36.09], [-5.0, 5.04, 36.09], [-6.83, 6.53, 34.39], [-8.69, 4.24, 34.39], [-7.75, 1.67, 33.59], [-5.93, 3.9, 33.56], [-5.93, 0.18, 31.96], [-7.76, 5.39, 31.94], [-5.04, 4.99, 31.14], [-6.82, 2.81, 31.14], [-8.64, 4.3, 29.47], [-6.87, 6.47, 29.45], [-5.92, 3.9, 28.63], [-7.73, 1.63, 28.55], [-7.79, 5.39, 27.1], [-5.91, 0.11, 26.92], [-6.79, 2.78, 26.24], [-5.02, 4.93, 26.15], [-12.35, 7.2, 39.21], [-10.44, 2.1, 39.21], [-9.57, 6.88, 38.57], [-11.39, 4.65, 38.46], [-11.39, 0.93, 36.93], [-9.57, 3.16, 36.84], [-10.5, 5.74, 36.09], [-8.65, 0.58, 36.09], [-10.47, 2.07, 34.39], [-12.33, 7.22, 34.39], [-11.4, 4.64, 33.59], [-9.58, 6.88, 33.56], [-9.58, 3.16, 31.96], [-11.4, 0.93, 31.94], [-8.68, 0.53, 31.14], [-10.47, 5.79, 31.14], [-12.3, 7.27, 29.46], [-10.51, 2.02, 29.49], [-9.6, 6.87, 28.63], [-11.43, 4.67, 28.5], [-11.38, 0.96, 27.15], [-9.59, 3.19, 27.09], [-10.53, 5.92, 26.08], [-8.68, 0.54, 26.23], [-1.42, 5.71, 39.21], [-17.73, 0.62, 39.21], [-16.86, 5.39, 38.57], [-0.46, 3.16, 38.46], [-0.46, 6.88, 36.93], [-16.86, 1.68, 36.84], [-17.79, 4.26, 36.09], [-15.93, 6.53, 36.09], [-17.76, 0.58, 34.39], [-1.4, 5.73, 34.39], [-0.47, 3.16, 33.59], [-16.86, 5.39, 33.56], [-16.86, 1.67, 31.96], [-0.47, 6.88, 31.94], [-15.97, 6.48, 31.14], [-17.75, 4.3, 31.14], [-1.35, 5.77, 29.47], [-17.8, 0.54, 29.47], [-16.87, 5.39, 28.63], [-0.45, 3.16, 28.57], [-0.45, 6.91, 27.16], [-16.88, 1.71, 26.92], [-17.83, 4.41, 26.11], [-15.97, 6.45, 26.21], [-16.0, 2.73, 39.21], [-14.08, 5.08, 39.21], [-13.22, 2.42, 38.57], [-15.04, 0.19, 38.46], [-15.04, 3.9, 36.93], [-13.22, 6.14, 36.84], [-14.14, 1.28, 36.09], [-12.29, 3.55, 36.09], [-14.12, 5.04, 34.39], [-15.97, 2.76, 34.39], [-15.04, 0.18, 33.59], [-13.22, 2.41, 33.56], [-13.22, 6.13, 31.96], [-15.04, 3.9, 31.94], [-12.33, 3.5, 31.14], [-14.11, 1.32, 31.14], [-15.91, 2.82, 29.48], [-14.16, 5.0, 29.46], [-13.2, 2.43, 28.62], [-15.08, 0.22, 28.53], [-15.06, 3.87, 27.13], [-13.24, 6.12, 27.0], [-14.09, 1.3, 26.19], [-12.5, 3.56, 26.0], [-5.07, 1.25, 39.21], [-3.15, 3.59, 39.21], [-2.29, 0.93, 38.57], [-4.11, 6.14, 38.46], [-4.11, 2.42, 36.93], [-2.29, 4.65, 36.84], [-3.21, 7.23, 36.09], [-1.36, 2.07, 36.09], [-3.18, 3.55, 34.39], [-5.04, 1.27, 34.39], [-4.11, 6.13, 33.59], [-2.29, 0.93, 33.56], [-2.29, 4.64, 31.96], [-4.11, 2.41, 31.94], [-1.4, 2.02, 31.14], [-3.18, 7.27, 31.14], [-5.0, 1.32, 29.44], [-3.22, 3.48, 29.44], [-2.3, 0.92, 28.66], [-4.1, 6.12, 28.56], [-4.12, 2.37, 27.06], [-2.28, 4.64, 27.04], [-3.09, 7.25, 26.2], [-1.42, 1.99, 26.27]], "largest_force_eV_per_A": 0.043}, "notes_on_the_results": {"warnings": ["The joined cell has rearranged, moving an atom of Mg in MgTe by 2.1 Å, and another search could end elsewhere."]}, "run_times": ["structure search with the learned potential PET-MAD and D3 (200 atoms): 253 s on 16 vCPUs (AMD EPYC).", "r²SCAN+rVV10 potentials and edges of a bulk crystal in our DFT code (4 atoms): 13 s on 16 vCPUs (AMD EPYC).", "HSE06 band edges of a bulk crystal in our DFT code (4 atoms): 11 s on 16 vCPUs (AMD EPYC).", "r²SCAN+rVV10 relaxation of a slab in our DFT code, 5 runs (80 to 200 atoms): 36 to 659 s each on 16 vCPUs (Intel Xeon).", "r²SCAN+rVV10 single point of a slab in our DFT code, 5 runs (80 to 200 atoms): 54 to 627 s each on 16 vCPUs (Intel Xeon)."]}